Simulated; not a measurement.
{"series": "Pt clusters on monolayer 1T-HfS₂", "what_changes": "the number of atoms", "about": "These values are gathered from the members' own records, and the series may have further members that aren't given here. A pair of members is compared in the methods that have both. The methods disagree on it if two put it in opposite orders, each by more than any stated margin, and it's otherwise too close to tell if one is within that margin. Signs are counted likewise. A percentage is null where the mean size is within the margin. Agreement between methods doesn't show that they're right.", "quantities": [{"quantity": "energy per atom over the bulk metal, in eV", "methods_and_checks": ["Slab DFT in our DFT code, on the lowest flat and heaped clusters that a search with learned potentials and DFT found. Each semilocal method relaxed those, and any hybrid's or VASP's values are single points. A positive binding is a gain. One that breaks or much stretches a bond of the slab counts as reacted, and is used only where no other was found, or where most clusters react. A cluster is heaped if an atom sits on top of others, or stands over 1.2 Å above one and clearly further from the slab, so an upright one counts. Any other is called flat, and can be tilted, puckered or even three-dimensional. Either may be a saddle. This method missed our own marks against measurements. In r²SCAN+rVV10, dimers' binding on metals had a median error of 47% (0.09 eV; always guessing the measured median gives 34%), too strong in 6 of 14, with the right sign in 10 of 11 changes over 0.1 eV. Lone atoms' binding, nearly all on metals, had a median error of 26% (0.53 eV; always guessing the measured median gives 15%), too strong in 21 of 26, with the right sign in 48 of 62 changes over 0.1 eV. Whether the flat cluster of six is the lower gave the observed wetting in 50 of 59 pairs, and wrongly said 'wets' in 9 and 'does not wet' in 0, while guessing that metals alone are wetted gets 50. No nitride, silica or passivated face was among these. The search can miss a form's lowest cluster, and the slab, its mesh or a sheet's cell can be too small. A search of twice the effort from another seed, on 25 random pairs whose surface mostly stays intact, ended over 0.1 eV lower for 8 of 129 structures and as much higher for 1 (by at most 1.2 eV, or 11% of that one's binding against free atoms). It found 6 forms that the first hadn't, and missed 3. With a denser mesh (and a metal one layer thicker) or a wider sheet, the binding per atom of 12 clusters of four against free atoms moved by at most 0.09 eV (2%). Heaped less flat moved by at most 0.11 eV (10% of its mean size), but for one case whose new search missed the lowest heap, by 2.0 eV."], "members": [{"member": "2 atoms", "note": "The surface reacts, and a lower structure may well have been missed.", "r²SCAN+rVV10": 1.37, "PBEsol": 1.01, "rev-vdW-DF2": 1.17}, {"member": "3 atoms", "note": "The surface reacts, and a lower structure may well have been missed.", "r²SCAN+rVV10": 1.25, "PBEsol": 0.88, "rev-vdW-DF2": 1.06}], "agreement": {"margin": 0.04, "all methods": {"on_each_member's_sign": {"agree": 2, "disagree": 0}, "on_each_pair's_order": {"agree": 1, "disagree": 0}}, "PBEsol against r²SCAN+rVV10": {"on_each_member's_sign": {"agree": 2, "disagree": 0}, "on_each_pair's_order": {"agree": 1, "disagree": 0}, "mean_difference": -0.365, "mean_absolute_difference_as_percent_of_the_mean_size": 27.9, "mean_absolute_difference_in_changes_between_members_as_percent_of_their_mean_size": 8.3}, "rev-vdW-DF2 against r²SCAN+rVV10": {"on_each_member's_sign": {"agree": 2, "disagree": 0}, "on_each_pair's_order": {"agree": 1, "disagree": 0}, "mean_difference": -0.195, "mean_absolute_difference_as_percent_of_the_mean_size": 14.9, "mean_absolute_difference_in_changes_between_members_as_percent_of_their_mean_size": 8.3}}}]}